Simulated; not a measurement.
{"material": "P4₂/mnm MgF₂(100) on Pm-3m Ca₃SnO(110)", "family": "junctions of semiconductors and insulators", "design": {"substrate": "Ca3SnO", "film": "MgF2", "fit": 1}, "method": "One abrupt interface between two stoichiometric slabs in vacuum, at 0 K, with the film strained to the substrate. Each crystal was relaxed beforehand in r²SCAN+rVV10 in VASP. The learned potential PET-MAD ranked its faces and endings, and with D3 chose the arrangement, and but for a ferromagnet set the film's thinning and inner displacements and each slab's far face, which DFT holds as they are. r²SCAN+rVV10 in our DFT code (PAW, 480 eV, dipole correction) relaxed up to 6 Å on each side of the interface, and the same atoms of each slab alone, for up to three pairs of endings. The values are those of the pair with the highest work of separation less what its two cuts cost in the potential. Band edges are those of the unstrained bulk crystals in HSE06, plus any spin–orbit shift from r²SCAN in VASP, lined up by the atoms' potentials in each slab's middle, and followed to the interface along any field there.", "check_against_measurements": {"summary": "The valence offsets were compared with published measurements on 103 pairs, whatever face was measured, and the conduction offsets on 40, many of them derived from measured gaps. They were 0.91 and 0.93 eV off (root mean square). Half of the valence offsets were within 0.38 eV, but 19 missed by over 1 eV, and the worst by 3.9 eV. Sorted afterwards, those with a face that is said to be made neutral by a partly filled plane, or with a warning of a field, did no better than predicting no change, and those with a gap of over 6 eV were about 1.2 eV off. The work and the dipole are unchecked. About a fifth of the library was added after this comparison: most of its magnets, ordered alloys and semimetals, every crystal of over 24 atoms, and those with Pr, Nd or a noble gas.", "properties": {"valence offset": {"bar": "missed, with a mean error in a change of 0.92 eV, against a bar of 0.35 and 1.76 for predicting no change", "least_change_taken_as_resolved": "0.95 eV"}, "conduction offset": {"bar": "missed, with a mean error in a change of 0.70 eV, against a bar of 0.35 and 1.42 for predicting no change", "least_change_taken_as_resolved": "0.95 eV"}}}, "known_limit": "An outer plane is only partly filled on Ca₃SnO(110) (which keeps Ca of a plane of Ca₂). Such a face's bare levels may be far from a real surface's, and so may the line-up where the crystals hardly bond. The comparison with measurements didn't count these among its partly filled polar planes.", "warnings": ["Nothing tests whether the two crystals would react, or whether this interface could be grown. Other faces, endings or oxygen contents can give very different values."], "caution": "Some of these results are doubtful; see the notes after them.", "substrate": {"formula": "Ca3SnO", "space_group": "Pm-3m", "lattice_lengths_A": [4.809, 4.809, 4.809], "face": "(110)", "cells_in_the_ending": 1, "outer_planes_before_relaxing": "Ca, CaSnO at 1.7 Å", "hse06_gap_eV": 0.24, "spin_orbit_coupling_included": true, "bare_ionisation_energy_eV": 1.86, "bare_electron_affinity_eV": 1.62}, "film": {"formula": "MgF2", "space_group": "P4_2/mnm", "lattice_lengths_A": [4.586, 4.586, 3.027], "face": "(100)", "cells_in_the_ending": 1, "outer_planes_before_relaxing": "F, Mg at 0.9 Å, F at 1.8 Å, F at 2.3 Å", "hse06_gap_eV": 9.63, "spin_orbit_coupling_included": false, "bare_ionisation_energy_eV": 12.05, "bare_electron_affinity_eV": 2.42}, "fit": "7 cells of MgF₂(100) on 3 of Ca₃SnO(110), with [010] along [001], in 98.1 Å² and 273 atoms; the film is strained by +4.9% and −3.7% in the plane and −1.1% along its normal", "values": {"valence_offset_eV": -8.77, "conduction_offset_eV": 0.62, "work_of_separation_J_per_m2": 0.59, "shortest_distance_across_A": 2.21, "interface_dipole_eV": 1.41, "alignment": "straddling (type I), with the lower conduction edge in Ca₃SnO and the higher valence edge in Ca₃SnO"}, "standard_errors": {}, "definitions": {"valence_offset_eV": "The film's valence edge less the substrate's.", "conduction_offset_eV": "The film's conduction edge less the substrate's.", "work_of_separation_J_per_m2": "The energy to part the interface into two relaxed slabs, with the film still strained.", "shortest_distance_across_A": "The shortest distance between an atom of the substrate and one of the film.", "interface_dipole_eV": "How far joining raises the film's levels against the substrate's, from where a common vacuum level puts them."}, "search": ["the learned potential PET-MAD, with D3's dispersion, relaxed 32 placings, and has a work of separation of 0.74 J/m² for this one", "Ca₃SnO ends, before relaxing and in one cell of its face, in Ca, CaSnO at 1.7 Å", "MgF₂ ends, before relaxing and in one cell of its face, in F, Mg at 0.9 Å, F at 1.8 Å, F at 2.3 Å"], "other_endings": [], "bonding": "shortest distance across 2.21 Å (F–Ca, the film's atom first); contacts within 1.17 times their covalent radii and 0.7 Å of both atoms' shortest: F–Ca 6.1 per nm² at 2.21–2.59 Å, Mg–Sn 1.0 per nm² at 2.98 Å", "structure": {"cell_A": [[4.809, 0.0, 0.0], [0.0, 20.402, 0.0], [0.0, 0.0, 56.0]], "symbols": "Ca Ca Sn O Ca Ca Ca Sn O Ca Ca Ca Sn O Ca Ca Ca Sn O Ca Ca Ca Sn O Ca Ca Ca Sn O Ca Ca Ca Sn O Ca Ca Ca Sn O Ca Ca Ca Sn O Ca Ca Ca Sn O Ca Ca Ca Sn O Ca Ca Ca Sn O Ca Ca Ca Sn O Ca Ca Ca Sn O Ca Ca Ca Sn O Ca Ca Ca Sn O Ca Ca Ca Sn O Ca Ca Ca Sn O Ca Ca Ca Sn O Ca Ca Ca Sn O Ca Ca Ca Sn O Ca F Mg F F Mg F F Mg F F Mg F F Mg F F Mg F F Mg F F Mg F F Mg F F Mg F F Mg F F Mg F F Mg F F Mg F F Mg F F Mg F F Mg F F Mg F F Mg F F Mg F F Mg F F Mg F F Mg F F Mg F F Mg F F Mg F F Mg F F Mg F F Mg F F Mg F F Mg F F Mg F F Mg F F Mg F F Mg F F Mg F F Mg F F Mg F F Mg F F Mg F F Mg F F Mg F F Mg F F Mg F F Mg F F Mg F F Mg F F Mg F F Mg F F Mg F F Mg F F Mg F F Mg F F Mg F F Mg F F Mg F", "substrate_atoms": 105, "positions_from_the_learned_potential_A": [[2.4, 5.44, 6.79], [4.81, 3.31, 8.1], [4.8, 20.33, 8.19], [2.4, 3.6, 8.14], [2.4, 1.62, 9.63], [2.4, 5.02, 9.97], [4.81, 0.03, 11.54], [4.81, 3.36, 11.55], [2.4, 20.4, 11.57], [2.4, 5.1, 13.22], [2.4, 1.7, 13.22], [0.0, 3.4, 14.92], [0.0, 0.0, 14.92], [2.4, 3.4, 14.92], [2.4, 1.7, 16.62], [2.4, 5.1, 16.62], [0.0, 0.0, 18.32], [0.0, 3.4, 18.32], [2.4, 0.0, 18.32], [2.4, 5.1, 20.03], [2.4, 1.7, 20.03], [0.0, 3.4, 21.73], [0.0, 0.0, 21.73], [2.4, 3.4, 21.73], [2.4, 1.7, 23.43], [2.4, 5.1, 23.43], [0.01, 0.04, 25.17], [4.8, 3.35, 25.12], [2.42, 20.39, 25.11], [2.38, 5.0, 26.7], [2.41, 1.65, 27.07], [4.76, 3.28, 28.78], [0.11, 20.24, 28.52], [2.35, 3.6, 28.51], [2.41, 5.6, 29.79], [2.4, 12.25, 6.79], [4.81, 10.11, 8.1], [4.8, 6.73, 8.19], [2.4, 10.4, 8.14], [2.4, 8.42, 9.63], [2.4, 11.82, 9.97], [4.81, 6.83, 11.54], [4.81, 10.16, 11.55], [2.4, 6.8, 11.57], [2.4, 11.9, 13.22], [2.4, 8.5, 13.22], [0.0, 10.2, 14.92], [0.0, 6.8, 14.92], [2.4, 10.2, 14.92], [2.4, 8.5, 16.62], [2.4, 11.9, 16.62], [0.0, 6.8, 18.32], [0.0, 10.2, 18.32], [2.4, 6.8, 18.32], [2.4, 11.9, 20.03], [2.4, 8.5, 20.03], [0.0, 10.2, 21.73], [0.0, 6.8, 21.73], [2.4, 10.2, 21.73], [2.4, 8.5, 23.43], [2.4, 11.9, 23.43], [4.8, 6.83, 25.15], [4.8, 10.19, 25.07], [2.4, 6.79, 25.07], [2.39, 11.82, 26.66], [2.39, 8.46, 26.99], [4.77, 10.13, 28.58], [0.01, 6.83, 28.44], [2.35, 10.37, 28.41], [2.45, 12.21, 29.8], [2.4, 19.05, 6.79], [4.81, 16.91, 8.1], [4.8, 13.53, 8.19], [2.4, 17.2, 8.14], [2.4, 15.22, 9.63], [2.4, 18.62, 9.97], [4.81, 13.63, 11.54], [4.81, 16.96, 11.55], [2.4, 13.6, 11.57], [2.4, 18.7, 13.22], [2.4, 15.3, 13.22], [0.0, 17.0, 14.92], [0.0, 13.6, 14.92], [2.4, 17.0, 14.92], [2.4, 15.3, 16.62], [2.4, 18.7, 16.62], [0.0, 13.6, 18.32], [0.0, 17.0, 18.32], [2.4, 13.6, 18.32], [2.4, 18.7, 20.03], [2.4, 15.3, 20.03], [0.0, 17.0, 21.73], [0.0, 13.6, 21.73], [2.4, 17.0, 21.73], [2.4, 15.3, 23.43], [2.4, 18.7, 23.43], [4.81, 13.63, 25.12], [4.81, 16.96, 25.07], [2.41, 13.59, 25.06], [2.41, 18.58, 26.68], [2.42, 15.2, 26.96], [4.8, 16.77, 28.58], [0.04, 13.57, 28.48], [2.38, 17.05, 28.37], [2.49, 18.72, 29.85], [1.32, 12.11, 49.21], [1.89, 13.57, 48.17], [2.97, 12.11, 47.31], [0.49, 13.57, 46.8], [4.35, 12.11, 45.88], [3.4, 13.57, 44.96], [1.01, 12.11, 44.53], [1.94, 13.57, 43.6], [2.88, 12.11, 42.69], [0.48, 13.57, 42.25], [4.35, 12.11, 41.34], [3.41, 13.57, 40.42], [1.0, 12.12, 39.99], [1.94, 13.57, 39.07], [2.88, 12.11, 38.15], [0.48, 13.57, 37.72], [4.35, 12.11, 36.8], [3.42, 13.57, 35.82], [0.94, 12.15, 35.33], [1.99, 13.61, 34.45], [2.89, 12.03, 33.63], [0.64, 13.62, 32.88], [4.36, 12.12, 32.4], [3.25, 13.45, 31.54], [1.32, 15.03, 49.21], [1.89, 16.48, 48.17], [2.97, 15.03, 47.31], [0.49, 16.48, 46.8], [4.35, 15.03, 45.88], [3.4, 16.48, 44.96], [1.01, 15.03, 44.53], [1.94, 16.49, 43.6], [2.88, 15.03, 42.69], [0.48, 16.48, 42.25], [4.35, 15.03, 41.34], [3.41, 16.49, 40.42], [1.0, 15.03, 39.99], [1.94, 16.49, 39.07], [2.88, 15.03, 38.15], [0.48, 16.48, 37.72], [4.35, 15.03, 36.8], [3.4, 16.47, 35.86], [0.98, 15.01, 35.35], [1.95, 16.48, 34.53], [2.96, 15.1, 33.51], [0.61, 16.45, 32.98], [4.29, 15.06, 31.97], [3.92, 16.84, 31.02], [1.32, 17.94, 49.21], [1.89, 19.4, 48.17], [2.97, 17.94, 47.31], [0.49, 19.4, 46.8], [4.35, 17.94, 45.88], [3.4, 19.4, 44.96], [1.01, 17.94, 44.53], [1.94, 19.4, 43.6], [2.88, 17.94, 42.69], [0.48, 19.4, 42.25], [4.35, 17.94, 41.34], [3.41, 19.4, 40.42], [1.0, 17.94, 39.99], [1.94, 19.4, 39.07], [2.88, 17.94, 38.15], [0.48, 19.4, 37.72], [4.35, 17.94, 36.8], [3.4, 19.38, 35.87], [0.91, 17.98, 35.25], [2.03, 19.46, 34.45], [2.95, 17.89, 33.65], [0.95, 19.4, 32.68], [4.43, 18.06, 32.5], [3.51, 19.53, 31.63], [1.32, 0.45, 49.21], [1.89, 1.91, 48.17], [2.97, 0.46, 47.31], [0.49, 1.91, 46.8], [4.35, 0.45, 45.88], [3.4, 1.91, 44.96], [1.01, 0.45, 44.53], [1.94, 1.91, 43.6], [2.88, 0.45, 42.69], [0.48, 1.91, 42.25], [4.35, 0.45, 41.34], [3.41, 1.91, 40.42], [1.0, 0.46, 39.99], [1.94, 1.91, 39.07], [2.88, 0.45, 38.15], [0.48, 1.91, 37.72], [4.35, 0.45, 36.8], [3.38, 1.92, 35.91], [0.94, 0.41, 35.37], [1.95, 1.85, 34.56], [2.99, 0.53, 33.68], [0.68, 1.81, 32.98], [0.08, 0.52, 31.48], [4.22, 2.3, 30.9], [1.32, 3.37, 49.21], [1.89, 4.83, 48.17], [2.97, 3.37, 47.31], [0.49, 4.83, 46.8], [4.35, 3.37, 45.88], [3.4, 4.83, 44.96], [1.01, 3.37, 44.53], [1.94, 4.83, 43.6], [2.88, 3.37, 42.69], [0.48, 4.82, 42.25], [4.35, 3.37, 41.34], [3.41, 4.83, 40.42], [1.0, 3.37, 39.99], [1.94, 4.83, 39.07], [2.88, 3.37, 38.15], [0.48, 4.82, 37.72], [4.35, 3.37, 36.8], [3.41, 4.83, 35.88], [0.91, 3.35, 35.33], [1.96, 4.82, 34.58], [2.9, 3.35, 33.7], [0.67, 4.83, 33.01], [4.35, 3.29, 32.52], [3.47, 4.73, 31.53], [1.32, 6.28, 49.21], [1.89, 7.74, 48.17], [2.97, 6.28, 47.31], [0.49, 7.74, 46.8], [4.35, 6.28, 45.88], [3.4, 7.74, 44.96], [1.01, 6.28, 44.53], [1.94, 7.74, 43.6], [2.88, 6.28, 42.69], [0.48, 7.74, 42.25], [4.35, 6.28, 41.34], [3.41, 7.74, 40.42], [1.0, 6.29, 39.99], [1.94, 7.74, 39.07], [2.88, 6.28, 38.15], [0.48, 7.74, 37.72], [4.35, 6.28, 36.8], [3.41, 7.75, 35.86], [0.95, 6.29, 35.36], [1.96, 7.73, 34.52], [2.96, 6.26, 33.68], [0.6, 7.76, 33.0], [4.35, 6.28, 32.28], [3.3, 7.66, 31.44], [1.32, 9.2, 49.21], [1.89, 10.66, 48.17], [2.97, 9.2, 47.31], [0.49, 10.65, 46.8], [4.35, 9.2, 45.88], [3.4, 10.66, 44.96], [1.01, 9.2, 44.53], [1.94, 10.66, 43.6], [2.88, 9.2, 42.69], [0.48, 10.65, 42.25], [4.35, 9.2, 41.34], [3.41, 10.66, 40.42], [1.0, 9.2, 39.99], [1.94, 10.66, 39.07], [2.88, 9.2, 38.15], [0.48, 10.65, 37.72], [4.35, 9.2, 36.8], [3.41, 10.65, 35.87], [0.96, 9.18, 35.39], [1.92, 10.65, 34.59], [2.88, 9.24, 33.61], [0.57, 10.6, 33.05], [4.23, 9.13, 32.25], [3.85, 10.66, 31.09]], "relaxed_positions_A": [[2.4, 5.44, 6.79], [4.81, 3.31, 8.1], [4.8, 20.33, 8.19], [2.4, 3.6, 8.14], [2.4, 1.62, 9.63], [2.4, 5.02, 9.97], [4.81, 0.03, 11.54], [4.81, 3.36, 11.55], [2.4, 20.4, 11.57], [2.4, 5.1, 13.22], [2.4, 1.7, 13.22], [0.0, 3.4, 14.92], [0.0, 0.0, 14.92], [2.4, 3.4, 14.92], [2.4, 1.7, 16.62], [2.4, 5.1, 16.62], [0.0, 0.0, 18.32], [0.0, 3.4, 18.32], [2.4, 0.0, 18.32], [2.4, 5.1, 20.03], [2.4, 1.7, 20.03], [0.0, 3.4, 21.73], [0.0, 0.0, 21.73], [2.4, 3.4, 21.73], [2.4, 1.7, 23.43], [2.4, 5.1, 23.43], [0.02, 0.04, 25.13], [4.81, 3.35, 25.14], [2.43, 20.4, 25.12], [2.39, 5.0, 26.7], [2.42, 1.66, 27.04], [4.78, 3.27, 28.71], [0.14, 20.22, 28.5], [2.38, 3.6, 28.48], [2.41, 5.57, 29.79], [2.4, 12.25, 6.79], [4.81, 10.11, 8.1], [4.8, 6.73, 8.19], [2.4, 10.4, 8.14], [2.4, 8.42, 9.63], [2.4, 11.82, 9.97], [4.81, 6.83, 11.54], [4.81, 10.16, 11.55], [2.4, 6.8, 11.57], [2.4, 11.9, 13.22], [2.4, 8.5, 13.22], [0.0, 10.2, 14.92], [0.0, 6.8, 14.92], [2.4, 10.2, 14.92], [2.4, 8.5, 16.62], [2.4, 11.9, 16.62], [0.0, 6.8, 18.32], [0.0, 10.2, 18.32], [2.4, 6.8, 18.32], [2.4, 11.9, 20.03], [2.4, 8.5, 20.03], [0.0, 10.2, 21.73], [0.0, 6.8, 21.73], [2.4, 10.2, 21.73], [2.4, 8.5, 23.43], [2.4, 11.9, 23.43], [4.81, 6.82, 25.12], [4.81, 10.18, 25.1], [2.41, 6.8, 25.09], [2.41, 11.82, 26.66], [2.41, 8.46, 26.98], [4.81, 10.14, 28.49], [0.02, 6.81, 28.45], [2.4, 10.39, 28.38], [2.46, 12.19, 29.81], [2.4, 19.05, 6.79], [4.81, 16.91, 8.1], [4.8, 13.53, 8.19], [2.4, 17.2, 8.14], [2.4, 15.22, 9.63], [2.4, 18.62, 9.97], [4.81, 13.63, 11.54], [4.81, 16.96, 11.55], [2.4, 13.6, 11.57], [2.4, 18.7, 13.22], [2.4, 15.3, 13.22], [0.0, 17.0, 14.92], [0.0, 13.6, 14.92], [2.4, 17.0, 14.92], [2.4, 15.3, 16.62], [2.4, 18.7, 16.62], [0.0, 13.6, 18.32], [0.0, 17.0, 18.32], [2.4, 13.6, 18.32], [2.4, 18.7, 20.03], [2.4, 15.3, 20.03], [0.0, 17.0, 21.73], [0.0, 13.6, 21.73], [2.4, 17.0, 21.73], [2.4, 15.3, 23.43], [2.4, 18.7, 23.43], [4.82, 13.63, 25.09], [4.82, 16.96, 25.1], [2.42, 13.6, 25.08], [2.43, 18.59, 26.66], [2.43, 15.21, 26.95], [4.83, 16.8, 28.51], [0.06, 13.57, 28.51], [2.43, 17.06, 28.34], [2.52, 18.73, 29.83], [1.27, 12.12, 49.24], [1.84, 13.58, 48.2], [2.93, 12.12, 47.34], [0.45, 13.58, 46.83], [4.3, 12.12, 45.91], [3.36, 13.58, 44.99], [0.96, 12.12, 44.56], [1.9, 13.58, 43.63], [2.84, 12.12, 42.71], [0.44, 13.58, 42.28], [4.3, 12.12, 41.36], [3.36, 13.58, 40.44], [0.96, 12.13, 40.02], [1.9, 13.58, 39.1], [2.84, 12.12, 38.18], [0.44, 13.58, 37.75], [4.3, 12.12, 36.83], [3.36, 13.59, 35.89], [0.91, 12.16, 35.39], [1.94, 13.62, 34.46], [2.89, 12.07, 33.71], [0.55, 13.64, 33.01], [4.32, 12.14, 32.39], [3.17, 13.47, 31.59], [1.27, 15.04, 49.24], [1.84, 16.49, 48.2], [2.93, 15.04, 47.34], [0.45, 16.49, 46.83], [4.3, 15.04, 45.91], [3.36, 16.49, 44.99], [0.96, 15.04, 44.56], [1.9, 16.5, 43.63], [2.84, 15.04, 42.71], [0.44, 16.49, 42.28], [4.3, 15.04, 41.36], [3.36, 16.5, 40.44], [0.96, 15.04, 40.02], [1.9, 16.5, 39.1], [2.84, 15.04, 38.18], [0.44, 16.49, 37.75], [4.3, 15.04, 36.83], [3.35, 16.48, 35.92], [0.96, 15.03, 35.43], [1.9, 16.49, 34.53], [2.92, 15.11, 33.57], [0.56, 16.47, 33.02], [4.23, 15.07, 31.97], [3.77, 16.84, 31.1], [1.27, 17.95, 49.24], [1.84, 19.41, 48.2], [2.93, 17.95, 47.34], [0.45, 19.41, 46.83], [4.3, 17.95, 45.91], [3.36, 19.41, 44.99], [0.96, 17.95, 44.56], [1.9, 19.41, 43.63], [2.84, 17.95, 42.71], [0.44, 19.41, 42.28], [4.3, 17.95, 41.36], [3.36, 19.41, 40.44], [0.96, 17.96, 40.02], [1.9, 19.41, 39.1], [2.84, 17.95, 38.18], [0.44, 19.41, 37.75], [4.3, 17.95, 36.83], [3.34, 19.39, 35.94], [0.89, 17.98, 35.34], [1.98, 19.47, 34.48], [2.93, 17.92, 33.72], [0.86, 19.43, 32.83], [4.37, 18.07, 32.5], [3.46, 19.56, 31.66], [1.27, 0.46, 49.24], [1.84, 1.92, 48.2], [2.93, 0.47, 47.34], [0.45, 1.92, 46.83], [4.3, 0.46, 45.91], [3.36, 1.92, 44.99], [0.96, 0.46, 44.56], [1.9, 1.92, 43.63], [2.84, 0.46, 42.71], [0.44, 1.92, 42.28], [4.3, 0.46, 41.36], [3.36, 1.92, 40.44], [0.96, 0.47, 40.02], [1.9, 1.92, 39.1], [2.84, 0.46, 38.18], [0.44, 1.92, 37.75], [4.3, 0.46, 36.83], [3.32, 1.94, 35.98], [0.91, 0.43, 35.44], [1.9, 1.87, 34.57], [2.96, 0.54, 33.75], [0.64, 1.83, 33.01], [0.07, 0.52, 31.4], [4.3, 2.36, 30.87], [1.27, 3.38, 49.24], [1.84, 4.84, 48.2], [2.93, 3.38, 47.34], [0.45, 4.84, 46.83], [4.3, 3.38, 45.91], [3.36, 4.84, 44.99], [0.96, 3.38, 44.56], [1.9, 4.84, 43.63], [2.84, 3.38, 42.71], [0.44, 4.83, 42.28], [4.3, 3.38, 41.36], [3.36, 4.84, 40.44], [0.96, 3.38, 40.02], [1.9, 4.84, 39.1], [2.84, 3.38, 38.18], [0.44, 4.83, 37.75], [4.3, 3.38, 36.83], [3.34, 4.83, 35.95], [0.89, 3.37, 35.4], [1.93, 4.83, 34.58], [2.89, 3.34, 33.76], [0.62, 4.83, 33.06], [4.31, 3.31, 32.5], [3.34, 4.75, 31.62], [1.27, 6.29, 49.24], [1.84, 7.75, 48.2], [2.93, 6.29, 47.34], [0.45, 7.75, 46.83], [4.3, 6.29, 45.91], [3.36, 7.75, 44.99], [0.96, 6.29, 44.56], [1.9, 7.75, 43.63], [2.84, 6.29, 42.71], [0.44, 7.75, 42.28], [4.3, 6.29, 41.36], [3.36, 7.75, 40.44], [0.96, 6.3, 40.02], [1.9, 7.75, 39.1], [2.84, 6.29, 38.18], [0.44, 7.75, 37.75], [4.3, 6.29, 36.83], [3.35, 7.76, 35.93], [0.93, 6.29, 35.43], [1.92, 7.74, 34.53], [2.95, 6.27, 33.76], [0.53, 7.77, 33.07], [4.32, 6.29, 32.28], [3.21, 7.64, 31.53], [1.27, 9.21, 49.24], [1.84, 10.67, 48.2], [2.93, 9.21, 47.34], [0.45, 10.67, 46.83], [4.3, 9.21, 45.91], [3.36, 10.67, 44.99], [0.96, 9.21, 44.56], [1.9, 10.67, 43.63], [2.84, 9.21, 42.71], [0.44, 10.66, 42.28], [4.3, 9.21, 41.36], [3.36, 10.67, 40.44], [0.96, 9.21, 40.02], [1.9, 10.67, 39.1], [2.84, 9.21, 38.18], [0.44, 10.66, 37.75], [4.3, 9.21, 36.83], [3.35, 10.66, 35.94], [0.93, 9.19, 35.45], [1.88, 10.66, 34.59], [2.87, 9.24, 33.69], [0.54, 10.61, 33.07], [4.17, 9.14, 32.24], [3.61, 10.7, 31.25]], "largest_force_eV_per_A": 0.069}, "notes_on_the_results": {"warnings": ["r²SCAN all but closes Ca₃SnO's gap, so its edges are less sure."]}, "run_times": ["structure search with the learned potential PET-MAD and D3 (273 atoms): 587 s on 16 vCPUs (AMD EPYC).", "r²SCAN+rVV10 potentials and edges of a bulk crystal in our DFT code, 2 runs (5 to 6 atoms): 3 to 4 s each on 16 vCPUs (AMD EPYC).", "HSE06 band edges of a bulk crystal in our DFT code, 2 runs (5 to 6 atoms): 5 to 8 s each on 16 vCPUs (AMD EPYC, Intel Xeon).", "r²SCAN+rVV10 relaxation of a slab in our DFT code, 3 runs (105 to 273 atoms): 181 to 2,590 s each on 16 vCPUs (AMD EPYC, Intel Xeon).", "r²SCAN+rVV10 single point of a slab in our DFT code (273 atoms): 600 s on 60 vCPUs (AMD EPYC).", "r²SCAN+rVV10 single point of a slab in our DFT code, 2 runs (105 to 168 atoms): 143 to 236 s each on 16 vCPUs (AMD EPYC)."]}